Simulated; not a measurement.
{"formula": "Fr3PtO4", "space_group": "I4/mmm", "property": "Bader charges", "method": {"name": "r²SCAN, with Bader's analysis of the density", "program": "our DFT code", "known_error": "In our tests on over 100 crystals, our DFT code's and VASP's mean charges of an element differed by 0.01 e in the median, and by about 0.3 e at most, in perchlorates, where our DFT code's match a calculation with all the electrons."}, "notes": ["A Bader charge is not an oxidation state: in a salt it's usually smaller, and in an alloy it also counts how the atoms share the space.", "Our own script averages the atoms' charges, and gives any maximum of the density on a bond between two like atoms of a non-metal or metalloid to those atoms.", "The values leave out spin–orbit coupling.", "The remaining notes are on the crystal's structure and ground state.", "Nearly all the compounds of Fr from which the hull is built are copies of like elements' compounds, so a missing competing phase is likelier than usual.", "The magnetic orders were compared without spin–orbit coupling, which is strong on Pt, and can change which is lowest.", "r²SCAN can choose the wrong magnetic order, or give one to a crystal that really has none."], "caution": "The crystal's structure or ground state is in some doubt; see the notes after the results.", "structure": {"cell": {"a": 6.982, "c": 8.053}, "sites": [["Fr", "2a", 0, 0, 0], ["Fr", "4d", 0, 0.5, 0.25], ["Pt", "2b", 0, 0, 0.5], ["O", "8h", 0.3087, 0.3087, 0]], "relaxed_in": "r²SCAN", "starting_structure": "a guess, made by putting other elements into another crystal's structure, with its cell estimated from like compounds, by learned potentials and a fit to DFT's volumes"}, "values": {"mean_charges_e": {"Fr": 0.87, "Pt": 1.38, "O": -1.0}, "mean_basin_volumes_Å3": {"Fr": 37.0, "Pt": 20.3, "O": 16.2}}, "ground_state": {"method": "r²SCAN", "program": "our DFT code", "energy_above_hull_meV_per_atom": 0, "magnetic_order": "antiferromagnetic"}, "notes_on_the_results": {"notes": ["The remaining notes are on the crystal's structure and ground state.", "Without a U, the gap in r²SCAN of a compound with moments on an open d shell can be several times too narrow."]}, "run_times": {"this_property": ["Our DFT code, r²SCAN single point with Bader charges (16 atoms, 96 k-points, spin-polarised): 82 s on 4 vCPUs (Intel Xeon)."]}}